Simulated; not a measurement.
{"material": "amorphous Si₅₈Ta₂₈Al₁₄ oxynitride with 22% N", "family": "silicate, aluminate and oxynitride glasses", "design": {"Al": 14, "Mg": 0, "Sr": 0, "La": 0, "Y": 0, "Sc": 0, "Ta": 28, "Ti": 0, "nitrogen": 22}, "nominal_atomic_percent": {"Si": 20.25, "Ta": 9.77, "Al": 4.89, "O": 50.77, "N": 14.32}, "method": "One small cell of this glass, which a learned potential quenched from the melt. r²SCAN in the DFT code relaxed the atoms without spin, in a cell whose volume the potential had set, and HSE06 was run on the result. A gap lies between a cell's highest filled and lowest empty levels at Γ, so tail and defect states count. The formation energy is from the elements' crystals and O₂ and N₂ molecules, with no correction. The quench is many orders of magnitude faster than any real melt's, and the glass has no hydrogen or pores, so a deposited film may be denser or lighter. This composition may crystallise, unmix or lose nitrogen when it is really melted.", "check_against_measurements": "None of these values has been checked against measurements.", "atoms_in_the_cell": {"Al": 4, "N": 12, "O": 42, "Si": 17, "Ta": 8}, "shows_crystalline_order": false, "formation_energy_ev_per_atom": -2.402, "r2scan_gap_ev": 2.866, "hse06_gap_ev": 3.825, "relaxation": {"converged": true, "steps": 10, "energy_change_ev": -0.299, "largest_force_left_ev_per_angstrom": 0.03}, "structure_from_the_learned_potential": {"cubic_cell_side_angstrom": 10.587, "positions_angstrom": {"Al": [[6.818, 3.278, 7.093], [1.38, 2.914, 1.942], [4.419, 5.422, 10.138], [6.552, 8.623, 2.625]], "N": [[8.493, 6.137, 8.992], [7.305, 8.807, 4.424], [4.228, 3.792, 9.285], [2.211, 0.449, 8.254], [3.846, 10.514, 5.115], [0.971, 7.051, 3.36], [8.388, 2.986, 6.254], [5.39, 6.565, 9.017], [10.344, 2.336, 4.862], [0.596, 5.173, 4.988], [2.095, 8.198, 6.054], [5.269, 1.871, 1.07]], "O": [[9.256, 10.466, 3.285], [2.827, 8.857, 3.022], [3.395, 0.023, 0.147], [2.635, 2.486, 0.822], [6.368, 4.741, 0.174], [4.907, 1.085, 8.937], [3.079, 5.375, 3.744], [0.983, 4.599, 2.133], [6.215, 4.67, 2.79], [0.287, 5.825, 10.173], [1.396, 7.982, 9.01], [8.789, 4.352, 3.294], [3.658, 5.386, 7.188], [10.381, 6.94, 7.158], [4.134, 5.874, 1.175], [6.19, 9.844, 6.557], [10.498, 1.517, 7.419], [3.91, 9.182, 8.509], [9.964, 8.659, 5.024], [6.548, 10.23, 1.984], [7.845, 7.903, 7.057], [1.321, 0.314, 3.97], [7.098, 2.785, 8.788], [8.522, 5.983, 0.982], [2.145, 1.897, 6.034], [2.653, 5.681, 9.491], [9.098, 3.828, 0.153], [5.293, 7.504, 3.2], [0.226, 1.573, 1.893], [5.462, 7.273, 6.257], [3.503, 0.689, 2.616], [8.735, 0.248, 5.817], [2.107, 2.816, 3.556], [6.227, 4.885, 7.014], [1.974, 7.439, 0.871], [8.583, 5.612, 6.068], [1.822, 3.347, 8.111], [6.703, 7.822, 0.962], [6.164, 1.369, 3.815], [7.652, 2.243, 1.835], [0.59, 9.439, 1.88], [5.531, 2.212, 6.483]], "Si": [[1.421, 5.395, 3.462], [8.772, 9.677, 4.639], [2.985, 4.444, 8.343], [1.364, 1.964, 4.646], [1.562, 8.167, 2.262], [9.378, 5.349, 10.264], [3.663, 0.107, 9.145], [1.552, 6.778, 10.072], [0.12, 0.188, 2.656], [9.437, 1.682, 6.163], [6.667, 8.372, 6.013], [8.803, 6.61, 7.348], [5.199, 6.053, 7.343], [6.413, 1.213, 2.2], [2.979, 10.274, 3.743], [3.646, 1.296, 1.154], [1.514, 1.824, 7.531]], "Ta": [[2.218, 9.055, 7.717], [4.706, 5.805, 2.897], [0.596, 7.272, 5.381], [5.591, 2.618, 9.822], [6.918, 6.574, 10.199], [7.819, 4.122, 1.688], [9.452, 4.209, 5.04], [5.5, 0.662, 5.476]]}}, "structure_relaxed_by_dft": {"cubic_cell_side_angstrom": 10.587, "positions_angstrom": {"Al": [[6.822, 3.261, 7.012], [1.442, 2.92, 2.004], [4.511, 5.339, 10.2], [6.508, 8.672, 2.599]], "N": [[8.464, 6.086, 8.964], [7.136, 9.027, 4.486], [4.27, 3.779, 9.25], [2.165, 0.407, 8.285], [3.953, 10.489, 5.082], [0.952, 7.079, 3.382], [8.437, 3.031, 6.264], [5.406, 6.516, 8.982], [10.402, 2.361, 4.884], [0.6, 5.212, 5.023], [1.972, 8.299, 6.052], [5.301, 1.852, 0.99]], "O": [[9.265, 10.518, 3.337], [2.845, 8.87, 3.011], [3.418, 0.037, 0.124], [2.649, 2.498, 0.832], [6.352, 4.781, 0.186], [4.886, 1.033, 8.813], [3.095, 5.423, 3.772], [1.026, 4.599, 2.187], [6.223, 4.696, 2.797], [0.286, 5.789, 10.192], [1.388, 7.908, 9.025], [8.832, 4.391, 3.238], [3.576, 5.394, 7.196], [10.324, 6.976, 7.164], [4.162, 5.867, 1.215], [6.132, 9.806, 6.737], [10.493, 1.514, 7.442], [3.882, 9.138, 8.492], [9.804, 8.618, 5.0], [6.643, 10.237, 1.871], [7.788, 7.844, 7.043], [1.379, 0.323, 3.996], [7.087, 2.804, 8.735], [8.501, 6.011, 0.935], [2.175, 1.879, 6.086], [2.686, 5.633, 9.574], [9.079, 3.829, 0.155], [5.303, 7.531, 3.231], [0.276, 1.591, 1.95], [5.391, 7.253, 6.249], [3.561, 0.686, 2.589], [8.708, 0.294, 5.85], [2.213, 2.794, 3.595], [6.136, 4.838, 6.91], [1.959, 7.45, 0.897], [8.602, 5.621, 6.003], [1.818, 3.331, 8.153], [6.658, 7.794, 0.992], [6.202, 1.358, 3.73], [7.654, 2.283, 1.76], [0.577, 9.456, 1.927], [5.646, 2.091, 6.393]], "Si": [[1.436, 5.438, 3.503], [8.699, 9.751, 4.663], [2.985, 4.426, 8.372], [1.426, 1.979, 4.676], [1.552, 8.193, 2.289], [9.355, 5.351, 10.259], [3.642, 0.07, 9.126], [1.562, 6.727, 10.116], [0.138, 0.216, 2.707], [9.458, 1.72, 6.169], [6.575, 8.395, 6.094], [8.764, 6.576, 7.326], [5.148, 6.011, 7.317], [6.448, 1.211, 2.135], [3.035, 10.293, 3.739], [3.67, 1.308, 1.135], [1.5, 1.807, 7.558]], "Ta": [[2.163, 9.032, 7.743], [4.724, 5.833, 2.934], [0.507, 7.305, 5.391], [5.589, 2.519, 9.717], [6.909, 6.597, 10.179], [7.808, 4.151, 1.688], [9.481, 4.22, 5.005], [5.655, 0.54, 5.396]]}}, "run_times": ["a learned potential's quench at 7 K/ps in LAMMPS, 4 melts to a run, 4 runs (398 to 401 atoms): 2,659 to 3,710 s each on 4 vCPUs (AMD EPYC, Intel Xeon).", "a learned potential's quench of 6 small cells in LAMMPS (83 atoms): 205 s on 4 vCPUs (AMD EPYC).", "r²SCAN relaxation, 6 runs (80 to 83 atoms): 44 to 97 s each on 16 vCPUs (Intel Xeon).", "r²SCAN single point, 6 runs (80 to 83 atoms): 6 to 22 s each on 16 vCPUs (Intel Xeon).", "HSE06 single point, 6 runs (80 to 83 atoms): 16 to 48 s each on 16 vCPUs (Intel Xeon)."]}